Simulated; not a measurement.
{"material": "I4₁/amd ZrSiO₄(110) on Pm-3m Ca₃PN(100)", "family": "junctions of semiconductors and insulators", "design": {"substrate": "Ca3PN", "film": "ZrSiO4", "fit": 1}, "method": "One abrupt interface between two stoichiometric slabs in vacuum, at 0 K, with the film strained to the substrate. Indices are on the axes of each space group's standard setting. Each crystal was relaxed beforehand in r²SCAN+rVV10 in VASP. The learned potential PET-MAD ranked its faces and endings, and with D3 chose the arrangement, and but for magnetic metals and some other magnets set the film's thinning and inner displacements and each slab's far face, which DFT holds as they are. r²SCAN+rVV10 in our DFT code (PAW, 480 eV, dipole correction) relaxed up to 6 Å on each side of the interface, and the same atoms of each slab alone, for up to three pairs of endings. The values are those of the pair with the highest work of separation less the cost of its two cuts, which is the potential's less what the bare slabs gain in DFT. Band edges are those of the unstrained bulk crystals in HSE06, plus any spin–orbit shift from r²SCAN in VASP, lined up by the atoms' potentials in each slab's middle, and followed to the interface along any field there.", "check_against_measurements": {"summary": "The valence offsets were compared with published measurements on 103 pairs, whatever face was measured, and the conduction offsets on 40, many of them derived from measured gaps. They were 0.91 and 0.93 eV off (root mean square). Half of the valence offsets were within 0.38 eV, but 19 missed by over 1 eV, and the worst by 3.9 eV. Sorted afterwards, those with a face that is said to be made neutral by a partly filled plane, or with a warning of a field, did no better than predicting no change, and those with a gap of over 6 eV were about 1.2 eV off. The work and the dipole are unchecked. About a fifth of the library was added after this comparison: most of its magnets, ordered alloys and semimetals, every crystal of over 24 atoms, and those with Pr, Nd or a noble gas.", "properties": {"valence offset": {"bar": "missed, with a mean error in a change of 0.92 eV, against a bar of 0.35 and 1.76 for predicting no change", "least_change_taken_as_resolved": "0.95 eV"}, "conduction offset": {"bar": "missed, with a mean error in a change of 0.70 eV, against a bar of 0.35 and 1.42 for predicting no change", "least_change_taken_as_resolved": "0.95 eV"}}}, "warnings": ["Nothing tests how far the two crystals would react in time, or whether this interface could be grown. Other faces, endings or oxygen contents can give very different values."], "caution": "Some of these results are doubtful; see the notes after them.", "substrate": {"formula": "Ca3PN", "space_group": "Pm-3m", "lattice_lengths_A": [4.697, 4.697, 4.697], "face": "(100)", "cells_in_the_ending": 2, "outer_planes_before_relaxing": "Ca₂N, Ca₂P₂ at 2.3 Å", "on_the_relaxed_bare_face": "each element's outermost atom lies at a depth of 0.0 Å for Ca, 0.1 Å for N and 2.3 Å for P", "hse06_gap_eV": 1.62, "r2scan_rvv10_gap_without_spin_orbit_coupling_eV": 1.11, "spin_orbit_coupling_included": false, "bare_ionisation_energy_eV": 2.81, "bare_electron_affinity_eV": 1.19}, "film": {"formula": "ZrSiO4", "space_group": "I4_1/amd", "lattice_lengths_A": [6.605, 6.605, 5.99], "face": "(110)", "cells_in_the_ending": 1, "outer_planes_before_relaxing": "O₂, ZrSi at 0.9 Å, O₂ at 1.7 Å, O₂ at 2.3 Å", "on_the_relaxed_bare_face": "each element's outermost atom lies at a depth of 0.0 Å for O, 0.7 Å for Si and 0.9 Å for Zr", "note": "The lattice lengths are the unstrained crystal's, and the bare levels the strained film's.", "hse06_gap_eV": 6.49, "r2scan_rvv10_gap_without_spin_orbit_coupling_eV": 5.27, "spin_orbit_coupling_included": true, "bare_ionisation_energy_eV": 9.24, "bare_electron_affinity_eV": 2.75}, "fit": "3 cells of ZrSiO₄(110) on 4 of Ca₃PN(100), with [1-10] along [001], in 88.3 Å² and 244 atoms; the film is strained by +4.6% and +0.6% in the plane and −2.5% along its normal", "values": {"valence_offset_eV": -5.42, "conduction_offset_eV": -0.55, "work_of_separation_J_per_m2": 1.98, "shortest_distance_across_A": 1.91, "interface_dipole_eV": 1.01, "alignment": "staggered (type II), with the lower conduction edge in ZrSiO₄ and the higher valence edge in Ca₃PN"}, "standard_errors": {}, "definitions": {"valence_offset_eV": "The film's valence edge less the substrate's.", "conduction_offset_eV": "The film's conduction edge less the substrate's.", "work_of_separation_J_per_m2": "The energy to part the interface into two relaxed slabs, with the film still strained.", "shortest_distance_across_A": "The shortest distance between an atom of the substrate and one of the film.", "interface_dipole_eV": "How far joining raises the film's levels against the substrate's, from where a common vacuum level puts them."}, "search": ["the learned potential PET-MAD, with D3's dispersion, relaxed 32 placings of 2 pairs of endings, and has a work of separation of 2.33 J/m² for this one", "Ca₃PN(100) is made neutral by a partly filled outer plane, and ends, before relaxing and in 2 cells of its face, in Ca₂N, Ca₂P₂ at 2.3 Å", "ZrSiO₄ ends, before relaxing and in one cell of its face, in O₂, ZrSi at 0.9 Å, O₂ at 1.7 Å, O₂ at 2.3 Å"], "other_endings": ["in the same DFT with Ca₃PN ending in CaP, Ca₄N₂ at 2.3 Å, which ranks 0.93 J/m² behind: valence offset −5.24 eV, conduction offset −0.37 eV, dipole +0.59 eV and work of separation 1.10 J/m², with a bare ionisation energy of 3.41 eV for Ca₃PN and O–Ca nearest across (its joined cell's furthest atom, of Ca, moved 1.59 Å; less sure, for a rearranged joined cell, a rearranged bare slab and the start of a reaction or of mixing)"], "bonding": "shortest distance across 1.91 Å (Zr–N, the film's atom first); contacts within 1.17 times their covalent radii and 0.7 Å of both atoms' shortest: Zr–N 2.3 per nm² at 1.91–1.92 Å, O–Ca 10.2 per nm² at 2.22–2.66 Å, Si–Ca 1.1 per nm² at 3.13 Å", "structure": {"cell_A": [[0.0, -9.395, 0.0], [9.395, -4.697, 0.0], [0.0, 0.0, 56.0]], "symbols": "Ca Ca N Ca P Ca P Ca Ca N Ca Ca N Ca P Ca P Ca Ca N Ca Ca N Ca P Ca P Ca Ca N Ca Ca N Ca P Ca P Ca Ca N Ca Ca N Ca P Ca P Ca Ca N Ca Ca N Ca P Ca P Ca Ca N Ca Ca N Ca P Ca P Ca Ca N Ca Ca N Ca P Ca P Ca Ca N Ca Ca N Ca P Ca P Ca Ca N Ca Ca N Ca P Ca P Ca Ca N O O Zr Si O O O O Zr Si O O O O Zr Si O O O O Zr Si O O O O Zr Si O O O O Zr Si O O O O Zr Si O O O O Zr Si O O O O Zr Si O O O O Zr Si O O O O Zr Si O O O O Zr Si O O O O Zr Si O O O O Zr Si O O O O Zr Si O O O O Zr Si O O O O Zr Si O O O O Zr Si O O O O Zr Si O O O O Zr Si O O O O Zr Si O O O O Zr Si O O O O Zr Si O O O O Zr Si O O", "substrate_atoms": 100, "positions_from_the_learned_potential_A": [[9.05, -7.05, 7.44], [6.35, -9.4, 6.98], [6.96, -7.05, 7.07], [6.38, -7.05, 9.27], [0.18, -4.7, 9.25], [2.68, -7.05, 9.27], [4.66, -9.4, 9.55], [9.39, -7.05, 11.36], [7.12, -9.4, 11.54], [7.04, -7.05, 11.57], [4.7, -7.05, 11.84], [2.31, -9.4, 11.56], [2.37, -7.05, 11.53], [7.05, -7.05, 13.91], [0.0, -4.7, 13.91], [2.35, -7.05, 13.91], [4.7, -9.39, 13.91], [0.0, -2.35, 16.26], [7.05, -9.39, 16.26], [7.05, -7.05, 16.26], [4.7, -7.05, 16.26], [2.35, -9.39, 16.26], [2.35, -7.05, 16.26], [7.05, -7.05, 18.61], [0.0, -4.7, 18.61], [2.35, -7.05, 18.61], [4.7, -9.39, 18.61], [0.0, -2.35, 20.96], [7.05, -9.39, 20.96], [7.05, -7.05, 20.96], [4.7, -7.05, 20.96], [2.35, -9.39, 20.96], [2.35, -7.05, 20.96], [7.05, -7.05, 23.31], [0.0, -4.7, 23.31], [2.35, -7.05, 23.31], [4.7, -9.39, 23.31], [9.36, -7.05, 25.56], [7.0, -9.34, 25.91], [7.05, -7.05, 25.6], [4.72, -7.09, 25.67], [2.36, -9.4, 25.74], [2.36, -7.01, 25.62], [8.59, -6.72, 28.92], [0.01, -4.71, 27.73], [2.19, -6.66, 27.95], [4.52, -9.63, 27.74], [5.35, -7.43, 29.21], [2.25, -9.28, 29.69], [3.29, -7.15, 30.21], [9.05, -11.74, 7.44], [6.35, -4.7, 6.98], [6.96, -11.75, 7.07], [6.38, -11.75, 9.27], [0.18, -9.39, 9.25], [2.68, -2.35, 9.27], [4.66, -4.7, 9.55], [9.39, -11.75, 11.36], [7.12, -4.7, 11.54], [7.04, -11.75, 11.57], [4.7, -2.35, 11.84], [2.31, -4.7, 11.56], [2.37, -2.35, 11.53], [7.05, -11.74, 13.91], [0.0, 0.0, 13.91], [2.35, -2.35, 13.91], [4.7, -4.7, 13.91], [0.0, -7.05, 16.26], [7.05, -4.7, 16.26], [7.05, -11.74, 16.26], [4.7, -2.35, 16.26], [2.35, -4.7, 16.26], [2.35, -2.35, 16.26], [7.05, -11.74, 18.61], [0.0, 0.0, 18.61], [2.35, -2.35, 18.61], [4.7, -4.7, 18.61], [0.0, -7.05, 20.96], [7.05, -4.7, 20.96], [7.05, -11.74, 20.96], [4.7, -2.35, 20.96], [2.35, -4.7, 20.96], [2.35, -2.35, 20.96], [7.05, -11.74, 23.31], [0.0, 0.0, 23.31], [2.35, -2.35, 23.31], [4.7, -4.7, 23.31], [9.39, -11.74, 25.54], [7.06, -4.75, 25.86], [7.07, -11.74, 25.75], [4.73, -11.75, 25.72], [2.39, -4.7, 25.41], [2.32, -2.4, 25.64], [7.34, -11.72, 28.12], [0.12, -9.16, 27.61], [2.31, -2.7, 27.95], [4.6, -4.76, 27.64], [4.19, -4.47, 30.3], [9.32, -9.28, 30.72], [1.02, -2.48, 30.22], [6.98, -3.85, 49.02], [6.56, -9.65, 49.01], [8.34, -9.1, 48.02], [5.2, -9.1, 48.23], [7.35, -5.4, 47.29], [6.17, -8.09, 47.29], [4.73, -5.85, 46.66], [8.8, -7.65, 46.67], [6.76, -6.75, 45.83], [6.76, -11.45, 45.82], [4.73, -7.6, 44.97], [8.8, -5.9, 44.97], [7.23, -8.24, 44.4], [6.3, -5.26, 44.4], [5.2, -9.1, 43.55], [8.33, -9.1, 43.55], [7.22, -9.96, 42.7], [6.31, -3.54, 42.7], [7.87, -5.89, 42.12], [5.66, -7.61, 42.12], [6.76, -11.45, 41.27], [6.76, -6.75, 41.27], [7.87, -7.61, 40.42], [5.66, -5.9, 40.42], [7.22, -12.94, 39.84], [6.3, -9.96, 39.84], [5.2, -4.4, 38.99], [5.2, -9.1, 38.99], [7.22, -5.26, 38.14], [6.31, -8.24, 38.14], [4.74, -5.89, 37.56], [8.79, -7.61, 37.57], [6.76, -6.75, 36.71], [6.76, -11.45, 36.72], [4.74, -7.6, 35.86], [8.75, -5.92, 35.88], [7.3, -8.22, 35.12], [6.22, -5.4, 35.17], [5.24, -9.03, 34.49], [8.44, -9.03, 34.24], [7.4, -9.89, 33.31], [6.17, -3.74, 33.48], [7.91, -6.02, 32.74], [5.62, -7.72, 32.84], [3.59, -6.97, 32.11], [6.71, -6.81, 31.93], [7.35, -7.69, 30.71], [5.57, -5.86, 31.24], [0.72, -3.85, 49.02], [0.29, -0.26, 49.01], [2.08, -9.1, 48.02], [8.33, -4.4, 48.23], [1.09, -5.4, 47.29], [9.3, -12.79, 47.29], [7.86, -10.54, 46.66], [2.54, -7.65, 46.67], [0.5, -6.75, 45.83], [0.5, -2.05, 45.82], [7.86, -12.3, 44.97], [2.53, -5.9, 44.97], [0.96, -8.24, 44.4], [0.04, -5.26, 44.4], [8.33, -4.4, 43.55], [2.07, -9.1, 43.55], [0.96, -0.57, 42.7], [0.04, -3.54, 42.7], [1.61, -5.89, 42.12], [8.79, -12.31, 42.12], [0.5, -2.05, 41.27], [0.5, -6.75, 41.27], [1.61, -7.61, 40.42], [8.79, -10.59, 40.42], [0.96, -3.55, 39.84], [0.04, -0.56, 39.84], [8.33, -9.1, 38.99], [8.33, -4.4, 38.99], [0.96, -5.26, 38.14], [0.04, -8.24, 38.14], [7.87, -10.59, 37.56], [2.52, -7.61, 37.57], [0.5, -6.75, 36.71], [0.5, -2.05, 36.72], [7.8, -12.36, 35.81], [2.56, -5.88, 35.81], [0.97, -8.16, 35.33], [0.12, -5.21, 35.12], [8.24, -4.54, 34.45], [2.04, -9.09, 34.56], [0.91, -0.59, 33.83], [0.17, -3.59, 33.27], [1.26, -6.41, 32.02], [8.57, -12.43, 33.09], [6.72, -11.54, 32.39], [0.1, -7.52, 31.74], [0.5, -8.98, 31.2], [8.21, -11.48, 30.88], [3.85, -8.55, 49.02], [3.42, -4.95, 49.01], [5.21, -4.4, 48.02], [2.07, -4.4, 48.23], [4.22, -10.1, 47.29], [3.04, -3.4, 47.29], [1.6, -1.15, 46.66], [5.67, -2.95, 46.67], [3.63, -2.05, 45.83], [3.63, -6.75, 45.82], [1.6, -2.91, 44.97], [5.67, -10.59, 44.97], [4.09, -3.55, 44.4], [3.17, -9.96, 44.4], [2.07, -4.4, 43.55], [5.2, -4.4, 43.55], [4.09, -5.26, 42.7], [3.17, -8.24, 42.7], [4.74, -10.59, 42.12], [2.52, -2.91, 42.12], [3.63, -6.75, 41.27], [3.63, -2.05, 41.27], [4.74, -2.91, 40.42], [2.53, -10.59, 40.42], [4.09, -8.24, 39.84], [3.17, -5.26, 39.84], [2.07, -9.1, 38.99], [2.07, -4.4, 38.99], [4.09, -9.96, 38.14], [3.17, -3.54, 38.14], [1.61, -1.19, 37.56], [5.66, -2.91, 37.57], [3.63, -2.05, 36.71], [3.63, -6.75, 36.72], [1.59, -2.88, 35.79], [5.72, -10.56, 35.84], [4.05, -3.59, 35.23], [3.19, -9.94, 35.34], [2.06, -4.32, 34.43], [5.06, -4.54, 34.37], [3.89, -5.28, 33.46], [3.11, -8.28, 33.63], [4.9, -10.64, 33.22], [2.68, -2.93, 32.84], [0.82, -1.67, 32.0], [3.79, -11.29, 32.21], [4.94, -2.57, 31.22], [2.84, -10.17, 31.62]], "relaxed_positions_A": [[9.05, -7.05, 7.44], [6.35, -9.4, 6.98], [6.96, -7.05, 7.07], [6.38, -7.05, 9.27], [0.18, -4.7, 9.25], [2.68, -7.05, 9.27], [4.66, -9.4, 9.55], [9.39, -7.05, 11.36], [7.12, -9.4, 11.54], [7.04, -7.05, 11.57], [4.7, -7.05, 11.84], [2.31, -9.4, 11.56], [2.37, -7.05, 11.53], [7.05, -7.05, 13.91], [0.0, -4.7, 13.91], [2.35, -7.05, 13.91], [4.7, -9.39, 13.91], [0.0, -2.35, 16.26], [7.05, -9.39, 16.26], [7.05, -7.05, 16.26], [4.7, -7.05, 16.26], [2.35, -9.39, 16.26], [2.35, -7.05, 16.26], [7.05, -7.05, 18.61], [0.0, -4.7, 18.61], [2.35, -7.05, 18.61], [4.7, -9.39, 18.61], [0.0, -2.35, 20.96], [7.05, -9.39, 20.96], [7.05, -7.05, 20.96], [4.7, -7.05, 20.96], [2.35, -9.39, 20.96], [2.35, -7.05, 20.96], [7.05, -7.05, 23.31], [0.0, -4.7, 23.31], [2.35, -7.05, 23.31], [4.7, -9.39, 23.31], [9.38, -7.06, 25.48], [7.0, -9.34, 25.89], [7.07, -7.04, 25.67], [4.72, -7.04, 25.64], [2.36, -9.38, 25.73], [2.37, -7.0, 25.65], [8.49, -6.7, 28.73], [0.01, -4.69, 27.73], [2.14, -6.68, 27.92], [4.52, -9.71, 27.84], [5.29, -7.42, 29.18], [2.21, -9.27, 29.7], [3.22, -7.12, 30.25], [9.05, -11.74, 7.44], [6.35, -4.7, 6.98], [6.96, -11.75, 7.07], [6.38, -11.75, 9.27], [0.18, -9.39, 9.25], [2.68, -2.35, 9.27], [4.66, -4.7, 9.55], [9.39, -11.75, 11.36], [7.12, -4.7, 11.54], [7.04, -11.75, 11.57], [4.7, -2.35, 11.84], [2.31, -4.7, 11.56], [2.37, -2.35, 11.53], [7.05, -11.74, 13.91], [0.0, 0.0, 13.91], [2.35, -2.35, 13.91], [4.7, -4.7, 13.91], [0.0, -7.05, 16.26], [7.05, -4.7, 16.26], [7.05, -11.74, 16.26], [4.7, -2.35, 16.26], [2.35, -4.7, 16.26], [2.35, -2.35, 16.26], [7.05, -11.74, 18.61], [0.0, 0.0, 18.61], [2.35, -2.35, 18.61], [4.7, -4.7, 18.61], [0.0, -7.05, 20.96], [7.05, -4.7, 20.96], [7.05, -11.74, 20.96], [4.7, -2.35, 20.96], [2.35, -4.7, 20.96], [2.35, -2.35, 20.96], [7.05, -11.74, 23.31], [0.0, 0.0, 23.31], [2.35, -2.35, 23.31], [4.7, -4.7, 23.31], [9.39, -11.73, 25.52], [7.08, -4.74, 25.81], [7.06, -11.73, 25.77], [4.72, -11.74, 25.65], [2.39, -4.7, 25.4], [2.33, -2.38, 25.66], [7.23, -11.74, 28.05], [0.13, -9.1, 27.65], [2.33, -2.63, 27.91], [4.63, -4.77, 27.64], [4.1, -4.5, 30.23], [9.19, -9.19, 30.54], [0.91, -2.4, 30.21], [6.97, -3.88, 49.01], [6.54, -9.69, 49.01], [8.33, -9.14, 48.02], [5.19, -9.13, 48.23], [7.34, -5.44, 47.29], [6.16, -8.13, 47.28], [4.72, -5.88, 46.65], [8.79, -7.68, 46.66], [6.75, -6.78, 45.82], [6.75, -11.48, 45.81], [4.72, -7.64, 44.96], [8.78, -5.93, 44.96], [7.21, -8.28, 44.39], [6.29, -5.29, 44.39], [5.19, -9.13, 43.54], [8.32, -9.14, 43.54], [7.21, -10.0, 42.69], [6.29, -3.58, 42.69], [7.86, -5.92, 42.11], [5.64, -7.65, 42.12], [6.75, -11.48, 41.26], [6.75, -6.79, 41.27], [7.86, -7.64, 40.41], [5.64, -5.93, 40.41], [7.21, -12.98, 39.84], [6.29, -9.99, 39.84], [5.19, -4.44, 38.99], [5.18, -9.14, 38.99], [7.21, -5.3, 38.14], [6.29, -8.27, 38.14], [4.73, -5.92, 37.56], [8.77, -7.65, 37.56], [6.75, -6.79, 36.71], [6.75, -11.48, 36.71], [4.73, -7.66, 35.89], [8.73, -5.92, 35.92], [7.29, -8.22, 35.18], [6.19, -5.43, 35.21], [5.24, -9.06, 34.45], [8.4, -9.06, 34.29], [7.29, -9.92, 33.44], [6.2, -3.75, 33.54], [7.87, -6.01, 32.76], [5.65, -7.75, 32.87], [3.57, -6.97, 32.13], [6.66, -6.79, 31.93], [7.29, -7.63, 30.67], [5.47, -5.85, 31.33], [0.71, -3.88, 49.01], [0.28, -0.29, 49.01], [2.06, -9.14, 48.02], [8.32, -4.44, 48.23], [1.08, -5.44, 47.29], [9.29, -12.83, 47.28], [7.85, -10.58, 46.65], [2.52, -7.68, 46.66], [0.49, -6.78, 45.82], [0.49, -2.09, 45.81], [7.85, -12.34, 44.96], [2.52, -5.93, 44.96], [0.95, -8.28, 44.39], [0.03, -5.29, 44.39], [8.32, -4.44, 43.54], [2.05, -9.14, 43.54], [0.95, -0.6, 42.69], [0.03, -3.58, 42.69], [1.59, -5.92, 42.11], [8.77, -12.34, 42.12], [0.49, -2.09, 41.26], [0.49, -6.79, 41.27], [1.59, -7.64, 40.41], [8.78, -10.63, 40.41], [0.95, -3.58, 39.84], [0.03, -0.6, 39.84], [8.32, -9.13, 38.99], [8.32, -4.44, 38.99], [0.95, -5.3, 38.14], [0.03, -8.27, 38.14], [7.86, -10.62, 37.56], [2.51, -7.65, 37.56], [0.49, -6.79, 36.71], [0.49, -2.09, 36.71], [7.8, -12.41, 35.85], [2.54, -5.89, 35.85], [1.03, -8.15, 35.37], [0.08, -5.25, 35.17], [8.2, -4.6, 34.42], [2.05, -9.12, 34.56], [0.87, -0.6, 33.88], [0.12, -3.63, 33.32], [1.37, -6.4, 32.33], [8.56, -12.41, 33.18], [6.71, -11.56, 32.39], [0.18, -7.44, 31.89], [0.57, -8.89, 31.32], [8.33, -11.35, 31.04], [3.84, -8.58, 49.01], [3.41, -4.99, 49.01], [5.19, -4.44, 48.02], [2.06, -4.44, 48.23], [4.21, -10.14, 47.29], [3.02, -3.43, 47.28], [1.58, -1.18, 46.65], [5.66, -2.99, 46.66], [3.62, -2.09, 45.82], [3.62, -6.78, 45.81], [1.58, -2.94, 44.96], [5.65, -10.63, 44.96], [4.08, -3.58, 44.39], [3.16, -9.99, 44.39], [2.05, -4.44, 43.54], [5.18, -4.44, 43.54], [4.08, -5.3, 42.69], [3.16, -8.27, 42.69], [4.73, -10.62, 42.11], [2.51, -2.95, 42.12], [3.62, -6.79, 41.26], [3.62, -2.09, 41.27], [4.72, -2.95, 40.41], [2.51, -10.63, 40.41], [4.08, -8.28, 39.84], [3.16, -5.3, 39.84], [2.05, -9.13, 38.99], [2.05, -4.44, 38.99], [4.08, -10.0, 38.14], [3.16, -3.58, 38.14], [1.59, -1.23, 37.56], [5.64, -2.95, 37.56], [3.62, -2.09, 36.71], [3.62, -6.79, 36.71], [1.57, -2.94, 35.82], [5.69, -10.57, 35.87], [4.06, -3.59, 35.27], [3.16, -10.0, 35.38], [2.02, -4.38, 34.38], [5.05, -4.54, 34.4], [3.87, -5.28, 33.53], [3.17, -8.36, 33.65], [4.88, -10.69, 33.24], [2.64, -2.97, 32.87], [0.79, -1.65, 31.98], [3.77, -11.35, 32.23], [4.93, -2.66, 31.28], [2.83, -10.23, 31.62]], "largest_force_eV_per_A": 0.044}, "notes_on_the_results": {"warnings": ["Ca₃PN's bare levels, and so the dipole, are those of its partly filled plane, and may be far from a real surface's. So may the line-up, where the crystals hardly bond.", "The joined cell has rearranged, moving an atom of Ca in Ca₃PN by 2.6 Å and an atom of O in ZrSiO₄ by 1.6 Å, and another search could end elsewhere.", "The crystals have begun to react or mix, and the values include that. These atoms have lost at least half of their shortest bonds to their own crystal, and are bonded to the other: 1 Ca of Ca₃PN (from N to O).", "Alone, the slab of ZrSiO₄ has rearranged, moving an atom of O by 2.0 Å, much as in the joined cell. Its bare levels are that slab's, and the work is measured against it."]}, "run_times": ["structure search with the learned potential PET-MAD and D3 (244 atoms): 973 s on 16 vCPUs (AMD EPYC).", "r²SCAN+rVV10 potentials and edges of a bulk crystal in our DFT code, 2 runs (5 to 12 atoms): 4 to 5 s each on 16 vCPUs (AMD EPYC).", "HSE06 band edges of a bulk crystal in our DFT code, 2 runs (5 to 12 atoms): 7 to 9 s each on 16 vCPUs (AMD EPYC).", "r²SCAN+rVV10 relaxation of a slab in our DFT code, 5 runs (100 to 244 atoms): 111 to 1,981 s each on 16 vCPUs (AMD EPYC, Intel Xeon).", "r²SCAN+rVV10 single point of a slab in our DFT code, 5 runs (100 to 244 atoms): 89 to 563 s each on 16 vCPUs (AMD EPYC, Intel Xeon)."]}